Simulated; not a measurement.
{"series": "Wet etching by F⁻, with 3 further water molecules: M(OH)–OMOH", "what_changes": "the element M", "about": "These values are gathered from the members' own records, and the series may have further members that aren't given here. A pair of members is compared in the methods that have both. The methods disagree on it if two put it in opposite orders, each by more than any stated margin, and it's otherwise too close to tell if one is within that margin. Signs are counted likewise. A percentage is null where the mean size is within the margin. Agreement between methods doesn't show that they're right.", "quantities": [{"quantity": "the free-energy barrier at 25 °C, in kJ/mol, as the largest rise from the separate reactants, their complex or an intermediate", "methods_and_checks": ["Each cluster is a free molecule, whose name gives the bond that breaks after a dash, or as atoms 1 and 2 of its SMILES, and one step's rate isn't a film's etch rate. The functionals' values are def2-TZVPD single points by PySCF 2.15.1, in SMD water unless another continuum is named, on B3LYP-D4's structures, which a learned potential proposed, and with B3LYP-D4's vibrations. Any CCSD(T) is Psi4 1.11's DLPNO, with MP2's correction to the basis limit and ωB97M-V's solvation. The separate reactants are the cluster alone, and the etchant with its waters, each at 1 mol/L but for water, which is pure. Every method's barrier is along the path whose top is the lowest found by ωB97M-V, though it may start from a minimum beside that path, and every method's highest free energy is on that same path, which needn't be the lowest by the other methods. These calculations missed their check against measurements. ωB97M-V's barriers are 13 kJ/mol (17%) off on average for molecules in water, and order 49 of 53 clearly different pairs rightly, but its differences are about as far off as the measured ones are large. Against films' etch rates it's 27 kJ/mol (30%) off for Si, Ge and their compounds, and 44 (54%) too low for metals' oxides. It orders only 24 of 35 clear pairs of films rightly, and wrongly makes nitride faster than silica in dilute HF, and Ge slower than Si in H₂O₂.", {"for": ["Sn(OH)–OSnOH"], "about": "A metal starts with at most four neighbours here, fewer than it has in many solids, and so may react far more easily than its film. Its levels include its uptake of water, which is taken to be fast, so they aren't like for like with a nonmetal's. It can take up only the case's own few waters, which it shares with any second metal, so it may still have too few."}], "members": [{"member": "Ge(OH)–OGeOH", "note": "Associative. Its record lists a doubt.", "ωB97M-V": 62.7, "PBE0-D3(BJ)": 64.0, "r²SCAN-D4": 65.4, "LC-ωPBE-D3(BJ)": 64.5, "ωB97M-V in C-PCM": 68.7}, {"member": "Sn(OH)–OSnOH", "note": "Binding first.", "ωB97M-V": 30.2, "PBE0-D3(BJ)": 27.5, "r²SCAN-D4": 23.9, "LC-ωPBE-D3(BJ)": 30.2, "ωB97M-V in C-PCM": 21.8}], "agreement": {"margin": 4.0, "all methods": {"on_each_member's_sign": {"agree": 2, "disagree": 0}, "on_each_pair's_order": {"agree": 1, "disagree": 0}}, "PBE0-D3(BJ) against ωB97M-V": {"on_each_member's_sign": {"agree": 2, "disagree": 0}, "on_each_pair's_order": {"agree": 1, "disagree": 0}, "mean_difference": -0.7, "mean_absolute_difference_as_percent_of_the_mean_size": 4.3, "mean_absolute_difference_in_changes_between_members_as_percent_of_their_mean_size": 12.3}, "r²SCAN-D4 against ωB97M-V": {"on_each_member's_sign": {"agree": 2, "disagree": 0}, "on_each_pair's_order": {"agree": 1, "disagree": 0}, "mean_difference": -1.8, "mean_absolute_difference_as_percent_of_the_mean_size": 9.7, "mean_absolute_difference_in_changes_between_members_as_percent_of_their_mean_size": 27.7}, "LC-ωPBE-D3(BJ) against ωB97M-V": {"on_each_member's_sign": {"agree": 2, "disagree": 0}, "on_each_pair's_order": {"agree": 1, "disagree": 0}, "mean_difference": 0.9, "mean_absolute_difference_as_percent_of_the_mean_size": 1.9, "mean_absolute_difference_in_changes_between_members_as_percent_of_their_mean_size": 5.5}, "ωB97M-V in C-PCM against ωB97M-V": {"on_each_member's_sign": {"agree": 2, "disagree": 0}, "on_each_pair's_order": {"agree": 1, "disagree": 0}, "mean_difference": -1.2, "mean_absolute_difference_as_percent_of_the_mean_size": 15.5, "mean_absolute_difference_in_changes_between_members_as_percent_of_their_mean_size": 44.3}}}, {"quantity": "the path's highest free energy above the separate reactants at 25 °C, in kJ/mol", "methods_and_checks": ["Each cluster is a free molecule, whose name gives the bond that breaks after a dash, or as atoms 1 and 2 of its SMILES, and one step's rate isn't a film's etch rate. The functionals' values are def2-TZVPD single points by PySCF 2.15.1, in SMD water unless another continuum is named, on B3LYP-D4's structures, which a learned potential proposed, and with B3LYP-D4's vibrations. Any CCSD(T) is Psi4 1.11's DLPNO, with MP2's correction to the basis limit and ωB97M-V's solvation. The separate reactants are the cluster alone, and the etchant with its waters, each at 1 mol/L but for water, which is pure. Every method's barrier is along the path whose top is the lowest found by ωB97M-V, though it may start from a minimum beside that path, and every method's highest free energy is on that same path, which needn't be the lowest by the other methods. These calculations missed their check against measurements. ωB97M-V's barriers are 13 kJ/mol (17%) off on average for molecules in water, and order 49 of 53 clearly different pairs rightly, but its differences are about as far off as the measured ones are large. Against films' etch rates it's 27 kJ/mol (30%) off for Si, Ge and their compounds, and 44 (54%) too low for metals' oxides. It orders only 24 of 35 clear pairs of films rightly, and wrongly makes nitride faster than silica in dilute HF, and Ge slower than Si in H₂O₂.", {"for": ["Sn(OH)–OSnOH"], "about": "A metal starts with at most four neighbours here, fewer than it has in many solids, and so may react far more easily than its film. Its levels include its uptake of water, which is taken to be fast, so they aren't like for like with a nonmetal's. It can take up only the case's own few waters, which it shares with any second metal, so it may still have too few."}], "members": [{"member": "Ge(OH)–OGeOH", "ωB97M-V": 40.9, "PBE0-D3(BJ)": 41.6, "r²SCAN-D4": 31.7, "LC-ωPBE-D3(BJ)": 43.9, "ωB97M-V in C-PCM": 36.1}, {"member": "Sn(OH)–OSnOH", "ωB97M-V": -32.1, "PBE0-D3(BJ)": -28.9, "r²SCAN-D4": -44.0, "LC-ωPBE-D3(BJ)": -31.5, "ωB97M-V in C-PCM": -58.8}], "agreement": {"margin": 4.0, "all methods": {"on_each_member's_sign": {"agree": 2, "disagree": 0}, "on_each_pair's_order": {"agree": 1, "disagree": 0}}, "PBE0-D3(BJ) against ωB97M-V": {"on_each_member's_sign": {"agree": 2, "disagree": 0}, "on_each_pair's_order": {"agree": 1, "disagree": 0}, "mean_difference": 1.95, "mean_absolute_difference_as_percent_of_the_mean_size": 5.3, "mean_absolute_difference_in_changes_between_members_as_percent_of_their_mean_size": 3.4}, "r²SCAN-D4 against ωB97M-V": {"on_each_member's_sign": {"agree": 2, "disagree": 0}, "on_each_pair's_order": {"agree": 1, "disagree": 0}, "mean_difference": -10.5, "mean_absolute_difference_as_percent_of_the_mean_size": 28.9, "mean_absolute_difference_in_changes_between_members_as_percent_of_their_mean_size": 3.7}, "LC-ωPBE-D3(BJ) against ωB97M-V": {"on_each_member's_sign": {"agree": 2, "disagree": 0}, "on_each_pair's_order": {"agree": 1, "disagree": 0}, "mean_difference": 1.8, "mean_absolute_difference_as_percent_of_the_mean_size": 4.9, "mean_absolute_difference_in_changes_between_members_as_percent_of_their_mean_size": 3.3}, "ωB97M-V in C-PCM against ωB97M-V": {"on_each_member's_sign": {"agree": 2, "disagree": 0}, "on_each_pair's_order": {"agree": 1, "disagree": 0}, "mean_difference": -15.7, "mean_absolute_difference_as_percent_of_the_mean_size": 43.2, "mean_absolute_difference_in_changes_between_members_as_percent_of_their_mean_size": 30.0}}}]}